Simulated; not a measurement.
{"series": "Wet etching by OH⁻, with 3 further water molecules: SiF₃ bound to an organic group", "what_changes": "the group that leaves", "about": "These values are gathered from the members' own records, and the series may have further members that aren't given here. A pair of members is compared in the methods that have both. The methods disagree on it if two put it in opposite orders, each by more than any stated margin, and it's otherwise too close to tell if one is within that margin. Signs are counted likewise. A percentage is null where the mean size is within the margin. Agreement between methods doesn't show that they're right.", "quantities": [{"quantity": "the free-energy barrier at 25 °C, in kJ/mol, as the largest rise from the separate reactants, their complex or an intermediate", "methods_and_checks": ["Each cluster is a free molecule, whose name gives the bond that breaks after a dash, or as atoms 1 and 2 of its SMILES, and one step's rate isn't a film's etch rate. The functionals' values are def2-TZVPD single points by PySCF 2.15.1, in SMD water unless another continuum is named, on B3LYP-D4's structures, which a learned potential proposed, and with B3LYP-D4's vibrations. Any CCSD(T) is Psi4 1.11's DLPNO, with MP2's correction to the basis limit and ωB97M-V's solvation. The separate reactants are the cluster alone, and the etchant with its waters, each at 1 mol/L but for water, which is pure. Every method's barrier is along the path whose top is the lowest found by ωB97M-V, though it may start from a minimum beside that path, and every method's highest free energy is on that same path, which needn't be the lowest by the other methods. These calculations missed their check against measurements. ωB97M-V's barriers are 13 kJ/mol (17%) off on average for molecules in water, and order 49 of 53 clearly different pairs rightly, but its differences are about as far off as the measured ones are large. Against films' etch rates it's 27 kJ/mol (30%) off for Si, Ge and their compounds, and 44 (54%) too low for metals' oxides. It orders only 24 of 35 clear pairs of films rightly, and wrongly makes nitride faster than silica in dilute HF, and Ge slower than Si in H₂O₂.", "Water's own path also runs in such a bath, so a barrier above water's doesn't mean that this etchant slows the step."], "members": [{"member": "SiF₃–CH₃", "note": "Associative.", "ωB97M-V": 140.0, "PBE0-D3(BJ)": 135.2, "r²SCAN-D4": 125.2, "LC-ωPBE-D3(BJ)": 138.6, "CCSD(T)": 148.3, "ωB97M-V in C-PCM": 135.6}, {"member": "SiF₃–C₂H₅", "note": "Associative.", "ωB97M-V": 141.2, "PBE0-D3(BJ)": 137.5, "r²SCAN-D4": 124.3, "LC-ωPBE-D3(BJ)": 141.3, "CCSD(T)": 149.6, "ωB97M-V in C-PCM": 139.2}, {"member": "SiF₃–CH=CH₂", "note": "Associative.", "ωB97M-V": 130.0, "PBE0-D3(BJ)": 124.8, "r²SCAN-D4": 111.4, "LC-ωPBE-D3(BJ)": 130.0, "CCSD(T)": 138.5, "ωB97M-V in C-PCM": 124.2}, {"member": "SiF₃–C≡CH", "note": "Associative.", "ωB97M-V": 84.0, "PBE0-D3(BJ)": 84.1, "r²SCAN-D4": 79.1, "LC-ωPBE-D3(BJ)": 96.4, "CCSD(T)": 86.0, "ωB97M-V in C-PCM": 83.1}, {"member": "SiF₃–C₆H₅", "note": "Associative.", "ωB97M-V": 131.9, "PBE0-D3(BJ)": 126.9, "r²SCAN-D4": 113.4, "LC-ωPBE-D3(BJ)": 134.7, "ωB97M-V in C-PCM": 125.3}, {"member": "SiF₃–CH₂OH", "note": "Associative.", "ωB97M-V": 138.8, "PBE0-D3(BJ)": 135.8, "r²SCAN-D4": 125.0, "LC-ωPBE-D3(BJ)": 138.4, "CCSD(T)": 148.0, "ωB97M-V in C-PCM": 137.1}, {"member": "SiF₃–CH₂NH₂", "note": "Associative.", "ωB97M-V": 108.7, "PBE0-D3(BJ)": 115.9, "r²SCAN-D4": 105.3, "LC-ωPBE-D3(BJ)": 118.0, "CCSD(T)": 114.2, "ωB97M-V in C-PCM": 114.5}, {"member": "SiF₃–CH₂F", "note": "Associative.", "ωB97M-V": 136.4, "PBE0-D3(BJ)": 133.4, "r²SCAN-D4": 123.8, "LC-ωPBE-D3(BJ)": 137.3, "CCSD(T)": 145.6, "ωB97M-V in C-PCM": 128.6}, {"member": "SiF₃–CH₂Cl", "note": "Associative.", "ωB97M-V": 125.4, "PBE0-D3(BJ)": 123.9, "r²SCAN-D4": 111.6, "LC-ωPBE-D3(BJ)": 129.2, "CCSD(T)": 134.5, "ωB97M-V in C-PCM": 119.6}], "agreement": {"margin": 4.0, "all methods": {"on_each_member's_sign": {"agree": 9, "disagree": 0}, "on_each_pair's_order": {"agree": 24, "disagree": 0, "too_close_to_tell": 12}}, "PBE0-D3(BJ) against ωB97M-V": {"on_each_member's_sign": {"agree": 9, "disagree": 0}, "on_each_pair's_order": {"agree": 28, "disagree": 0, "too_close_to_tell": 8}, "mean_difference": -2.1, "mean_absolute_difference_as_percent_of_the_mean_size": 2.9, "mean_absolute_difference_in_changes_between_members_as_percent_of_their_mean_size": 20.3}, "r²SCAN-D4 against ωB97M-V": {"on_each_member's_sign": {"agree": 9, "disagree": 0}, "on_each_pair's_order": {"agree": 27, "disagree": 0, "too_close_to_tell": 9}, "mean_difference": -13.0, "mean_absolute_difference_as_percent_of_the_mean_size": 10.3, "mean_absolute_difference_in_changes_between_members_as_percent_of_their_mean_size": 31.2}, "LC-ωPBE-D3(BJ) against ωB97M-V": {"on_each_member's_sign": {"agree": 9, "disagree": 0}, "on_each_pair's_order": {"agree": 25, "disagree": 0, "too_close_to_tell": 11}, "mean_difference": 3.06, "mean_absolute_difference_as_percent_of_the_mean_size": 2.7, "mean_absolute_difference_in_changes_between_members_as_percent_of_their_mean_size": 26.6}, "ωB97M-V in C-PCM against ωB97M-V": {"on_each_member's_sign": {"agree": 9, "disagree": 0}, "on_each_pair's_order": {"agree": 29, "disagree": 0, "too_close_to_tell": 7}, "mean_difference": -3.24, "mean_absolute_difference_as_percent_of_the_mean_size": 3.6, "mean_absolute_difference_in_changes_between_members_as_percent_of_their_mean_size": 23.5}, "CCSD(T) against ωB97M-V": {"on_each_member's_sign": {"agree": 8, "disagree": 0}, "on_each_pair's_order": {"agree": 21, "disagree": 0, "too_close_to_tell": 7}, "mean_difference": 7.52, "mean_absolute_difference_as_percent_of_the_mean_size": 6.0, "mean_absolute_difference_in_changes_between_members_as_percent_of_their_mean_size": 11.8}}}, {"quantity": "the path's highest free energy above the separate reactants at 25 °C, in kJ/mol", "methods_and_checks": ["Each cluster is a free molecule, whose name gives the bond that breaks after a dash, or as atoms 1 and 2 of its SMILES, and one step's rate isn't a film's etch rate. The functionals' values are def2-TZVPD single points by PySCF 2.15.1, in SMD water unless another continuum is named, on B3LYP-D4's structures, which a learned potential proposed, and with B3LYP-D4's vibrations. Any CCSD(T) is Psi4 1.11's DLPNO, with MP2's correction to the basis limit and ωB97M-V's solvation. The separate reactants are the cluster alone, and the etchant with its waters, each at 1 mol/L but for water, which is pure. Every method's barrier is along the path whose top is the lowest found by ωB97M-V, though it may start from a minimum beside that path, and every method's highest free energy is on that same path, which needn't be the lowest by the other methods. These calculations missed their check against measurements. ωB97M-V's barriers are 13 kJ/mol (17%) off on average for molecules in water, and order 49 of 53 clearly different pairs rightly, but its differences are about as far off as the measured ones are large. Against films' etch rates it's 27 kJ/mol (30%) off for Si, Ge and their compounds, and 44 (54%) too low for metals' oxides. It orders only 24 of 35 clear pairs of films rightly, and wrongly makes nitride faster than silica in dilute HF, and Ge slower than Si in H₂O₂.", "Water's own path also runs in such a bath, so a barrier above water's doesn't mean that this etchant slows the step."], "members": [{"member": "SiF₃–CH₃", "ωB97M-V": 93.1, "PBE0-D3(BJ)": 98.5, "r²SCAN-D4": 83.7, "LC-ωPBE-D3(BJ)": 97.7, "CCSD(T)": 105.2, "ωB97M-V in C-PCM": 86.2}, {"member": "SiF₃–C₂H₅", "ωB97M-V": 95.1, "PBE0-D3(BJ)": 101.2, "r²SCAN-D4": 84.8, "LC-ωPBE-D3(BJ)": 100.0, "CCSD(T)": 107.3, "ωB97M-V in C-PCM": 88.9}, {"member": "SiF₃–CH=CH₂", "ωB97M-V": 68.3, "PBE0-D3(BJ)": 72.1, "r²SCAN-D4": 54.9, "LC-ωPBE-D3(BJ)": 72.6, "CCSD(T)": 81.2, "ωB97M-V in C-PCM": 62.1}, {"member": "SiF₃–C≡CH", "ωB97M-V": 34.0, "PBE0-D3(BJ)": 35.7, "r²SCAN-D4": 31.8, "LC-ωPBE-D3(BJ)": 36.7, "CCSD(T)": 36.0, "ωB97M-V in C-PCM": 42.0}, {"member": "SiF₃–C₆H₅", "ωB97M-V": 65.6, "PBE0-D3(BJ)": 71.2, "r²SCAN-D4": 53.6, "LC-ωPBE-D3(BJ)": 71.4, "ωB97M-V in C-PCM": 58.8}, {"member": "SiF₃–CH₂OH", "ωB97M-V": 63.1, "PBE0-D3(BJ)": 68.7, "r²SCAN-D4": 52.2, "LC-ωPBE-D3(BJ)": 67.7, "CCSD(T)": 75.9, "ωB97M-V in C-PCM": 57.2}, {"member": "SiF₃–CH₂NH₂", "ωB97M-V": 42.9, "PBE0-D3(BJ)": 56.3, "r²SCAN-D4": 39.0, "LC-ωPBE-D3(BJ)": 55.5, "CCSD(T)": 52.3, "ωB97M-V in C-PCM": 44.0}, {"member": "SiF₃–CH₂F", "ωB97M-V": 52.6, "PBE0-D3(BJ)": 60.3, "r²SCAN-D4": 44.3, "LC-ωPBE-D3(BJ)": 59.1, "CCSD(T)": 65.8, "ωB97M-V in C-PCM": 44.6}, {"member": "SiF₃–CH₂Cl", "ωB97M-V": 55.2, "PBE0-D3(BJ)": 62.3, "r²SCAN-D4": 47.0, "LC-ωPBE-D3(BJ)": 64.4, "CCSD(T)": 67.5, "ωB97M-V in C-PCM": 44.4}], "agreement": {"margin": 4.0, "all methods": {"on_each_member's_sign": {"agree": 9, "disagree": 0}, "on_each_pair's_order": {"agree": 25, "disagree": 0, "too_close_to_tell": 11}}, "PBE0-D3(BJ) against ωB97M-V": {"on_each_member's_sign": {"agree": 9, "disagree": 0}, "on_each_pair's_order": {"agree": 30, "disagree": 0, "too_close_to_tell": 6}, "mean_difference": 6.27, "mean_absolute_difference_as_percent_of_the_mean_size": 9.9, "mean_absolute_difference_in_changes_between_members_as_percent_of_their_mean_size": 14.3}, "r²SCAN-D4 against ωB97M-V": {"on_each_member's_sign": {"agree": 9, "disagree": 0}, "on_each_pair's_order": {"agree": 31, "disagree": 0, "too_close_to_tell": 5}, "mean_difference": -8.73, "mean_absolute_difference_as_percent_of_the_mean_size": 13.8, "mean_absolute_difference_in_changes_between_members_as_percent_of_their_mean_size": 17.5}, "LC-ωPBE-D3(BJ) against ωB97M-V": {"on_each_member's_sign": {"agree": 9, "disagree": 0}, "on_each_pair's_order": {"agree": 30, "disagree": 0, "too_close_to_tell": 6}, "mean_difference": 6.13, "mean_absolute_difference_as_percent_of_the_mean_size": 9.7, "mean_absolute_difference_in_changes_between_members_as_percent_of_their_mean_size": 13.6}, "ωB97M-V in C-PCM against ωB97M-V": {"on_each_member's_sign": {"agree": 9, "disagree": 0}, "on_each_pair's_order": {"agree": 27, "disagree": 0, "too_close_to_tell": 9}, "mean_difference": -4.63, "mean_absolute_difference_as_percent_of_the_mean_size": 10.5, "mean_absolute_difference_in_changes_between_members_as_percent_of_their_mean_size": 24.1}, "CCSD(T) against ωB97M-V": {"on_each_member's_sign": {"agree": 8, "disagree": 0}, "on_each_pair's_order": {"agree": 26, "disagree": 0, "too_close_to_tell": 2}, "mean_difference": 10.9, "mean_absolute_difference_as_percent_of_the_mean_size": 17.2, "mean_absolute_difference_in_changes_between_members_as_percent_of_their_mean_size": 13.4}}}]}